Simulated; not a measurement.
{"series": "Core-level shifts of the host's atoms around native defects in β-Si₃N₄", "what_changes": "the defect, its site and its charge", "about": "These values are gathered from the members' own records, and the series may have further members that aren't given here. A pair of members is compared in the methods that have both. The methods disagree on it if two put it in opposite orders, each by more than any stated margin, and it's otherwise too close to tell if one is within that margin. Signs are counted likewise. A percentage is null where the mean size is within the margin. Agreement between methods doesn't show that they're right.", "quantities": [{"quantity": "the N 1s shift of any N that is bonded to H, or else of the defect's own N, or else of the one whose bonds it changes most, or if our count of bonds finds none, of the one within 5.5 Å that has the largest initial-state shift, against its own site in the perfect crystal (or, if it's on none, the mean of the sites), in eV", "methods_and_checks": ["Each is a ΔSCF shift in VASP, with a whole core hole, on r²SCAN's structure in a cell of 168 sites, and is positive for a higher binding energy. A small v is a vacancy. This method missed its lab check: r²SCAN's shifts of hosts' atoms were a mean 56% off those measured for the same bonds at surfaces, at interfaces and in films, mostly too large at charged defects and too small at neutral ones, and its shifts of guests were 89% off. That of Si–H in silicon had the wrong sign, and no metal's line was checked."], "members": [{"member": "N_Si(+1)", "note": "The N is part of the defect itself, on no site of N's own or sharing one, and has 4 N at 1.51 to 1.54 Å. With the hole the lowest empty level lies only 0.11 eV in PBEsol above the highest filled one, at this k-point. So some charge may have fallen towards that hole, or another final state may lie close by, and this shift is less sure.", "r²SCAN": 8.21, "HSE06": 8.55, "PBEsol": 7.96}, {"member": "N_Si(-1)", "note": "The N is part of the defect itself, on no site of N's own or sharing one, and has 2 N at 1.34 to 1.37 Å. Another N shifts the other way, by -3.03 eV in r²SCAN. With the hole the lowest empty level lies only 0.08 eV in r²SCAN and 0.03 eV in PBEsol above the highest filled one, at this k-point. So some charge may have fallen towards that hole, or another final state may lie close by, and this shift is less sure.", "r²SCAN": 2.56, "HSE06": 3.02, "PBEsol": 2.36}, {"member": "N_Si(-3)", "note": "The N is part of the defect itself, on no site of N's own or sharing one, and has 2 N at 1.48 to 1.62 Å and 1 Si at 1.89 Å.", "r²SCAN": -0.74, "HSE06": -0.67, "PBEsol": -0.71}, {"member": "N_i(-1)", "note": "The N is part of the defect itself, on no site of N's own or sharing one, and has 1 N at 1.54 Å and 3 Si at 1.70 to 2.15 Å. The site of N that holds N and N is of kind 1 of 2, which has 3 Si at 1.73 to 1.74 Å in the perfect crystal.", "r²SCAN": -0.82, "HSE06": -0.78, "PBEsol": -0.71}, {"member": "N_i(-3)", "note": "The N is part of the defect itself, on no site of N's own or sharing one, and has 3 Si at 1.74 Å.", "r²SCAN": -2.64, "HSE06": -2.65, "PBEsol": -2.56}, {"member": "Si_N(+1)", "note": "The N is on or near a site of its own, 1.9 Å from the nearest part of the defect, and has 4 Si at 1.87 to 1.94 Å. The site of N that holds Si is of kind 2 of 2, which has 3 Si at 1.73 Å in the perfect crystal.", "r²SCAN": 2.14, "HSE06": 2.2, "PBEsol": 2.05}, {"member": "Si_N(-1)", "note": "The N is on or near a site of its own, 2.8 Å from the nearest part of the defect, and has 3 Si at 1.69 to 1.77 Å. It was chosen for its initial-state shift. The empty site of N is of kind 1 of 2, which has 3 Si at 1.73 to 1.74 Å in the perfect crystal.", "r²SCAN": -1.1, "HSE06": -1.08, "PBEsol": -1.03}, {"member": "Si_N–Si_N(-2)", "note": "The N is on or near a site of its own, 2.9 Å from the nearest part of the defect, and has 3 Si at 1.71 to 1.77 Å. It was chosen for its initial-state shift. The empty site of N is of kind 1 of 2, which has 3 Si at 1.73 to 1.74 Å in the perfect crystal. The empty site of N is of kind 1 of 2, which has 3 Si at 1.73 to 1.74 Å in the perfect crystal.", "r²SCAN": -1.88, "HSE06": -1.86, "PBEsol": -1.79}, {"member": "Si_N–Si_N(0)", "note": "The N is on or near a site of its own, 3.1 Å from the nearest part of the defect, and has 3 Si at 1.76 Å. It was chosen for its initial-state shift. The site of N that holds Si is of kind 2 of 2, which has 3 Si at 1.73 Å in the perfect crystal. The site of N that holds Si is of kind 2 of 2, which has 3 Si at 1.73 Å in the perfect crystal.", "r²SCAN": 0.34, "HSE06": 0.35, "PBEsol": 0.32}, {"member": "Si_N–v_N(+2)", "note": "The N is on or near a site of its own, 1.9 Å from the nearest part of the defect, and has 4 Si at 1.86 to 1.92 Å. The empty site of N is of kind 1 of 2, which has 3 Si at 1.73 to 1.74 Å in the perfect crystal. The site of N that holds Si is of kind 2 of 2, which has 3 Si at 1.73 Å in the perfect crystal.", "r²SCAN": 2.33, "HSE06": 2.39, "PBEsol": 2.25}, {"member": "Si_N–v_N(-2)", "note": "The N is on or near a site of its own, 2.8 Å from the nearest part of the defect, and has 3 Si at 1.66 to 1.82 Å. It was chosen for its initial-state shift. The empty site of N is of kind 1 of 2, which has 3 Si at 1.73 to 1.74 Å in the perfect crystal. The empty site of N is of kind 1 of 2, which has 3 Si at 1.73 to 1.74 Å in the perfect crystal.", "r²SCAN": -2.1, "HSE06": -2.09, "PBEsol": -1.99}, {"member": "Si_N–v_N(0)", "note": "The N is on or near a site of its own, 2.7 Å from the nearest part of the defect, and has 3 Si at 1.76 to 1.77 Å. It was chosen for its initial-state shift. The empty site of N is of kind 2 of 2, which has 3 Si at 1.73 Å in the perfect crystal. The site of N that holds Si is of kind 1 of 2, which has 3 Si at 1.73 to 1.74 Å in the perfect crystal. Another N shifts the other way, by -0.14 eV in r²SCAN.", "r²SCAN": 0.23, "HSE06": 0.25, "PBEsol": 0.21}, {"member": "Si_i(+2)", "note": "The N is on or near a site of its own, 2.1 Å from the nearest part of the defect, and has 4 Si at 1.79 to 2.06 Å.", "r²SCAN": 2.04, "HSE06": 2.08, "PBEsol": 1.93}, {"member": "Si_i(-2)", "note": "The N is on or near a site of its own, 2.9 Å from the nearest part of the defect, and has 3 Si at 1.67 to 1.79 Å. It was chosen for its initial-state shift.", "r²SCAN": -2.25, "HSE06": -2.24, "PBEsol": -2.14}, {"member": "v_N(+1)", "note": "The N is on or near a site of its own, 2.8 Å from the nearest part of the defect, and has 3 Si at 1.72 to 1.75 Å. It was chosen for its initial-state shift. The empty site of N is of kind 2 of 2, which has 3 Si at 1.73 Å in the perfect crystal.", "r²SCAN": 0.6, "HSE06": 0.62, "PBEsol": 0.58}, {"member": "v_N(+3)", "note": "The N is on or near a site of its own, 2.8 Å from the nearest part of the defect, and has 3 Si at 1.66 to 1.77 Å. It was chosen for its initial-state shift. The empty site of N is of kind 2 of 2, which has 3 Si at 1.73 Å in the perfect crystal.", "r²SCAN": 2.15, "HSE06": 2.18, "PBEsol": 2.07}, {"member": "v_N(-1)", "note": "The N is on or near a site of its own, 3.1 Å from the nearest part of the defect, and has 3 Si at 1.68 to 1.73 Å. It was chosen for its initial-state shift. The empty site of N is of kind 1 of 2, which has 3 Si at 1.73 to 1.74 Å in the perfect crystal.", "r²SCAN": -1.08, "HSE06": -1.09, "PBEsol": -1.03}, {"member": "v_N(-3)", "note": "The N is on or near a site of its own, 3.0 Å from the nearest part of the defect, and has 3 Si at 1.67 to 1.87 Å. It was chosen for its initial-state shift. The empty site of N is of kind 1 of 2, which has 3 Si at 1.73 to 1.74 Å in the perfect crystal.", "r²SCAN": -2.53, "HSE06": -2.55, "PBEsol": -2.43}, {"member": "v_N–v_Si(-1)", "note": "The N is part of the defect itself, on no site of N's own or sharing one, and has 1 N at 1.52 Å and 2 Si at 1.72 to 1.76 Å. The empty site of N is of kind 2 of 2, which has 3 Si at 1.73 Å in the perfect crystal. The empty site of N is of kind 1 of 2, which has 3 Si at 1.73 to 1.74 Å in the perfect crystal. Another N shifts the other way, by -3.04 eV in r²SCAN.", "r²SCAN": 0.56, "HSE06": 0.61, "PBEsol": 0.55}, {"member": "v_N–v_Si(-3)", "note": "The N is on or near a site of its own, 1.9 Å from the nearest part of the defect, and has 2 Si at 1.61 to 1.62 Å. The empty site of N is of kind 2 of 2, which has 3 Si at 1.73 Å in the perfect crystal.", "r²SCAN": -4.07, "HSE06": -4.11, "PBEsol": -3.9}, {"member": "v_Si(-2)", "note": "The N is part of the defect itself, on no site of N's own or sharing one, and has 1 N at 1.52 Å and 2 Si at 1.72 to 1.77 Å. The empty site of N is of kind 2 of 2, which has 3 Si at 1.73 Å in the perfect crystal. Another N shifts the other way, by -3.57 eV in r²SCAN.", "r²SCAN": 0.16, "HSE06": 0.21, "PBEsol": 0.16}, {"member": "v_Si(-4)", "note": "The N is on or near a site of its own, 1.6 Å from the nearest part of the defect, and has 2 Si at 1.58 to 1.59 Å.", "r²SCAN": -4.71, "HSE06": -4.77, "PBEsol": -4.52}], "agreement": {"margin": 0.1, "all methods": {"on_each_member's_sign": {"agree": 22, "disagree": 0}, "on_each_pair's_order": {"agree": 222, "disagree": 0, "too_close_to_tell": 9}}, "HSE06 against r²SCAN": {"on_each_member's_sign": {"agree": 22, "disagree": 0}, "on_each_pair's_order": {"agree": 222, "disagree": 0, "too_close_to_tell": 9}, "mean_difference": 0.0532, "mean_absolute_difference_as_percent_of_the_mean_size": 3.2, "mean_absolute_difference_in_changes_between_members_as_percent_of_their_mean_size": 3.3}, "PBEsol against r²SCAN": {"on_each_member's_sign": {"agree": 22, "disagree": 0}, "on_each_pair's_order": {"agree": 225, "disagree": 0, "too_close_to_tell": 6}, "mean_difference": 0.0105, "mean_absolute_difference_as_percent_of_the_mean_size": 4.4, "mean_absolute_difference_in_changes_between_members_as_percent_of_their_mean_size": 4.3}}}, {"quantity": "the Si 2p shift of the defect's own Si, or else of the one whose bonds it changes most, or if our count of bonds finds none, of the one within 5.5 Å that has the largest initial-state shift, against its own site in the perfect crystal (or, if it's on none, the mean of the sites), in eV", "methods_and_checks": ["Each is a ΔSCF shift in VASP, with a whole core hole, on r²SCAN's structure in a cell of 168 sites, and is positive for a higher binding energy. A small v is a vacancy. This method missed its lab check: r²SCAN's shifts of hosts' atoms were a mean 56% off those measured for the same bonds at surfaces, at interfaces and in films, mostly too large at charged defects and too small at neutral ones, and its shifts of guests were 89% off. That of Si–H in silicon had the wrong sign, and no metal's line was checked. In our tests on a few gas molecules, the frozen core of this PAW file for Si made Si 2p shifts about 10% larger than all-electron ΔSCF's in PySCF with bonds to F or Cl, and about 20% with bonds to O."], "members": [{"member": "N_Si(+1)", "note": "The Si is on or near a site of its own, 2.9 Å from the nearest part of the defect, and has 4 N at 1.72 to 1.80 Å. It was chosen for its initial-state shift.", "r²SCAN": 0.72, "HSE06": 0.75, "PBEsol": 0.69}, {"member": "N_Si(-1)", "note": "The Si is on or near a site of its own, 2.9 Å from the nearest part of the defect, and has 4 N at 1.63 to 1.78 Å. It was chosen for its initial-state shift.", "r²SCAN": -1.52, "HSE06": -1.54, "PBEsol": -1.44}, {"member": "N_Si(-3)", "note": "The Si is on or near a site of its own, 1.9 Å from the nearest part of the defect, and has 5 N at 1.70 to 1.89 Å.", "r²SCAN": -2.08, "HSE06": -2.09, "PBEsol": -2.05}, {"member": "N_i(+1)", "note": "The Si is on or near a site of its own, 1.9 Å from the nearest part of the defect, and has 5 N at 1.72 to 1.87 Å. The site of N that holds N and N is of kind 2 of 2, which has 3 Si at 1.73 Å in the perfect crystal. With the hole the lowest empty level lies only 0.13 eV in PBEsol above the highest filled one, at this k-point. So some charge may have fallen towards that hole, or another final state may lie close by, and this shift is less sure.", "r²SCAN": 1.04, "HSE06": 1.12, "PBEsol": 0.93}, {"member": "N_i(-1)", "note": "The Si is on or near a site of its own, 1.8 Å from the nearest part of the defect, and has 5 N at 1.74 to 1.84 Å. The site of N that holds N and N is of kind 1 of 2, which has 3 Si at 1.73 to 1.74 Å in the perfect crystal.", "r²SCAN": -0.83, "HSE06": -0.84, "PBEsol": -0.83}, {"member": "N_i(-3)", "note": "The Si is on or near a site of its own, 5.2 Å from the nearest part of the defect, and has 4 N at 1.64 to 1.77 Å. It was chosen for its initial-state shift.", "r²SCAN": -1.81, "HSE06": -1.81, "PBEsol": -1.75}, {"member": "Si_N(+1)", "note": "The Si is part of the defect itself, on no site of Si's own or sharing one, and has 1 N at 1.94 Å and 3 Si at 2.18 Å. The site of N that holds Si is of kind 2 of 2, which has 3 Si at 1.73 Å in the perfect crystal.", "r²SCAN": -2.47, "HSE06": -2.36, "PBEsol": -2.19}, {"member": "Si_N(-1)", "note": "The Si is part of the defect itself, on no site of Si's own or sharing one, and has 3 Si at 2.12 to 2.17 Å. The empty site of N is of kind 1 of 2, which has 3 Si at 1.73 to 1.74 Å in the perfect crystal.", "r²SCAN": -5.34, "HSE06": -5.27, "PBEsol": -4.84}, {"member": "Si_N–Si_N(-2)", "note": "The Si is part of the defect itself, on no site of Si's own or sharing one, and has 3 Si at 2.15 to 2.20 Å. The empty site of N is of kind 1 of 2, which has 3 Si at 1.73 to 1.74 Å in the perfect crystal. The empty site of N is of kind 1 of 2, which has 3 Si at 1.73 to 1.74 Å in the perfect crystal.", "r²SCAN": -5.72, "HSE06": -5.65, "PBEsol": -5.22}, {"member": "Si_N–Si_N(0)", "note": "The Si is part of the defect itself, on no site of Si's own or sharing one, and has 4 Si at 2.17 to 2.25 Å. The site of N that holds Si is of kind 2 of 2, which has 3 Si at 1.73 Å in the perfect crystal. The site of N that holds Si is of kind 2 of 2, which has 3 Si at 1.73 Å in the perfect crystal.", "r²SCAN": -4.34, "HSE06": -4.26, "PBEsol": -3.95}, {"member": "Si_N–v_N(+2)", "note": "The Si is part of the defect itself, on no site of Si's own or sharing one, and has 1 N at 1.91 Å and 3 Si at 2.18 to 2.19 Å. The empty site of N is of kind 1 of 2, which has 3 Si at 1.73 to 1.74 Å in the perfect crystal. The site of N that holds Si is of kind 2 of 2, which has 3 Si at 1.73 Å in the perfect crystal. Another Si shifts the other way, by +1.31 eV in r²SCAN.", "HSE06": -2.01}, {"member": "Si_N–v_N(-2)", "note": "The Si is part of the defect itself, on no site of Si's own or sharing one, and has 4 Si at 2.18 to 2.61 Å and 1 N at 2.81 Å. The empty site of N is of kind 1 of 2, which has 3 Si at 1.73 to 1.74 Å in the perfect crystal. The empty site of N is of kind 1 of 2, which has 3 Si at 1.73 to 1.74 Å in the perfect crystal.", "r²SCAN": -5.62, "HSE06": -5.55, "PBEsol": -5.13}, {"member": "Si_N–v_N(0)", "note": "The Si is part of the defect itself, on no site of Si's own or sharing one, and has 4 Si at 2.14 to 2.33 Å. The empty site of N is of kind 2 of 2, which has 3 Si at 1.73 Å in the perfect crystal. The site of N that holds Si is of kind 1 of 2, which has 3 Si at 1.73 to 1.74 Å in the perfect crystal.", "r²SCAN": -4.03, "HSE06": -3.92, "PBEsol": -3.63}, {"member": "Si_i(+2)", "note": "The Si is part of the defect itself, on no site of Si's own or sharing one, and has 4 N at 2.06 to 2.52 Å and 1 Si at 2.62 Å. With the hole the lowest empty level lies only 0.14 eV in r²SCAN and 0.10 eV in PBEsol above the highest filled one, at this k-point. So some charge may have fallen towards that hole, or another final state may lie close by, and this shift is less sure.", "r²SCAN": 1.2, "HSE06": 1.7, "PBEsol": 1.29}, {"member": "Si_i(-2)", "note": "The Si is part of the defect itself, on no site of Si's own or sharing one, and has 2 N at 2.21 to 2.54 Å and 4 Si at 2.37 to 2.61 Å.", "r²SCAN": -5.44, "HSE06": -5.34, "PBEsol": -4.93}, {"member": "v_N(+1)", "note": "The Si is on or near a site of its own, 1.7 Å from the nearest part of the defect, and has 3 N at 1.72 Å. The empty site of N is of kind 2 of 2, which has 3 Si at 1.73 Å in the perfect crystal.", "r²SCAN": 0.49, "HSE06": 0.59, "PBEsol": 0.51}, {"member": "v_N(+3)", "note": "The Si is on or near a site of its own, 2.4 Å from the nearest part of the defect, and has 3 N at 1.66 Å. The empty site of N is of kind 2 of 2, which has 3 Si at 1.73 Å in the perfect crystal.", "r²SCAN": 2.1, "HSE06": 2.25, "PBEsol": 2.04}, {"member": "v_N(-1)", "note": "The Si is on or near a site of its own, 1.7 Å from the nearest part of the defect, and has 3 N at 1.73 to 1.80 Å. The empty site of N is of kind 1 of 2, which has 3 Si at 1.73 to 1.74 Å in the perfect crystal.", "r²SCAN": -1.88, "HSE06": -1.85, "PBEsol": -1.73}, {"member": "v_N(-3)", "note": "The Si is on or near a site of its own, 1.3 Å from the nearest part of the defect, and has 3 N at 1.82 to 1.97 Å and 2 Si at 2.44 Å. The empty site of N is of kind 1 of 2, which has 3 Si at 1.73 to 1.74 Å in the perfect crystal.", "r²SCAN": -3.86, "HSE06": -3.79, "PBEsol": -3.57}, {"member": "v_N–v_Si(-1)", "note": "The Si is on or near a site of its own, 1.6 Å from the nearest part of the defect, and has 3 N at 1.76 to 1.78 Å. The empty site of N is of kind 2 of 2, which has 3 Si at 1.73 Å in the perfect crystal. The empty site of N is of kind 1 of 2, which has 3 Si at 1.73 to 1.74 Å in the perfect crystal.", "r²SCAN": -0.78, "HSE06": -0.72, "PBEsol": -0.71}, {"member": "v_N–v_Si(-3)", "note": "The Si is on or near a site of its own, 1.5 Å from the nearest part of the defect, and has 3 N at 1.77 to 1.80 Å. The empty site of N is of kind 2 of 2, which has 3 Si at 1.73 Å in the perfect crystal.", "r²SCAN": -1.47, "HSE06": -1.4, "PBEsol": -1.39}, {"member": "v_Si(-2)", "note": "The Si is on or near a site of its own, 2.9 Å from the nearest part of the defect, and has 4 N at 1.62 to 1.77 Å. It was chosen for its initial-state shift. The empty site of N is of kind 2 of 2, which has 3 Si at 1.73 Å in the perfect crystal.", "r²SCAN": -1.95, "HSE06": -1.96, "PBEsol": -1.88}, {"member": "v_Si(-4)", "note": "The Si is part of the defect itself, on no site of Si's own or sharing one, and has 4 N at 1.58 to 1.81 Å. It was chosen for its initial-state shift.", "r²SCAN": -2.91, "HSE06": -2.91, "PBEsol": -2.8}]}]}